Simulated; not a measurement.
{"formula": "La5InTe8", "space_group": "I-4", "property": "infrared spectrum", "method": {"name": "r²SCAN+rVV10, from the harmonic vibrations at Γ and the Born charges, with the response to a field in r²SCAN", "program": "dft", "known_error": "In our tests of r²SCAN on 200 measured infrared and Raman lines of 41 crystals, half of the frequencies were within 1.6% and nine in ten within 7%, soft ones worst, but no intensity was compared with a measurement."}, "notes": ["By symmetry, the optical modes are 9A, seen in Raman spectra alone; and 10B + 10E, seen in both Raman and infrared spectra.", "Only a few kinds of bond are examined in naming a mode's motion, so it may also stretch others.", "The lines are at their harmonic, transverse frequencies. Stability away from Γ wasn't calculated. Intensities are areas, averaged over directions and for a mole of the formula as it's written. A relative one has the largest as 100, and is null where symmetry forbids the line. Brackets give the direction of the field that is absorbed. Only the main shares of the kinetic energy are given.", "The values leave out spin–orbit coupling.", "The remaining notes are on the crystal's structure and ground state.", "Without spin–orbit coupling, a narrow gap in r²SCAN+rVV10 of a compound of Sb, Te, Hg or Tl can be too wide as well as too narrow."], "structure": {"cell": {"a": 9.718, "c": 9.682}, "sites": [["La", "2a", 0, 0, 0], ["La", "8g", 0.1297, 0.2473, 0.6214], ["In", "2c", 0, 0.5, 0.25], ["Te", "8g", 0.0753, 0.3223, 0.9421], ["Te", "8g", 0.0769, 0.1697, 0.2981]], "relaxed_in": "r²SCAN+rVV10", "starting_structure": "a guess, made by putting other elements into another crystal's structure, and relaxing or resizing it with learned potentials"}, "values": {"infrared_active_lines": 20, "strongest_line_cm-1": 106, "its_intensity_km_per_mol": 1068, "total_intensity_km_per_mol": 3656, "highest_polar_longitudinal_frequency_cm-1": 163, "lines": [{"frequency_cm-1": 48, "symmetry": "B (∥ c)", "relative_intensity": 4, "raman_active": true, "kinetic_energy": "In 84%"}, {"frequency_cm-1": 56, "symmetry": "E (⊥ c)", "relative_intensity": 3, "raman_active": true, "kinetic_energy": "In 47%, Te 44%"}, {"frequency_cm-1": 61, "symmetry": "A", "relative_intensity": null, "raman_active": true, "kinetic_energy": "Te 53%, La 47%"}, {"frequency_cm-1": 65, "symmetry": "E (⊥ c)", "relative_intensity": 8, "raman_active": true, "kinetic_energy": "Te 48%, La 37%, In 15%"}, {"frequency_cm-1": 68, "symmetry": "B (∥ c)", "relative_intensity": 0, "raman_active": true, "kinetic_energy": "Te 62%, La 34%"}, {"frequency_cm-1": 69, "symmetry": "A", "relative_intensity": null, "raman_active": true, "kinetic_energy": "La 77%, Te 23%"}, {"frequency_cm-1": 72, "symmetry": "E (⊥ c)", "relative_intensity": 3, "raman_active": true, "kinetic_energy": "Te 66%, La 28%"}, {"frequency_cm-1": 75, "symmetry": "B (∥ c)", "relative_intensity": 3, "raman_active": true, "kinetic_energy": "La 80%, Te 19%"}, {"frequency_cm-1": 76, "symmetry": "E (⊥ c)", "relative_intensity": 9, "raman_active": true, "kinetic_energy": "Te 68%, La 17%, In 15%"}, {"frequency_cm-1": 79, "symmetry": "A", "relative_intensity": null, "raman_active": true, "kinetic_energy": "Te 61%, La 39%"}, {"frequency_cm-1": 85, "symmetry": "A", "relative_intensity": null, "raman_active": true, "kinetic_energy": "Te 99%"}, {"frequency_cm-1": 88, "symmetry": "B (∥ c)", "relative_intensity": 8, "raman_active": true, "kinetic_energy": "La 52%, Te 48%"}, {"frequency_cm-1": 88, "symmetry": "E (⊥ c)", "relative_intensity": 20, "raman_active": true, "kinetic_energy": "Te 57%, La 36%"}, {"frequency_cm-1": 96, "symmetry": "B (∥ c)", "relative_intensity": 16, "raman_active": true, "kinetic_energy": "Te 66%, La 31%"}, {"frequency_cm-1": 96, "symmetry": "A", "relative_intensity": null, "raman_active": true, "kinetic_energy": "Te 73%, La 27%"}, {"frequency_cm-1": 106, "symmetry": "E (⊥ c)", "relative_intensity": 100, "raman_active": true, "kinetic_energy": "La 56%, Te 43%", "motion": "stretches La–Te"}, {"frequency_cm-1": 108, "symmetry": "B (∥ c)", "relative_intensity": 1, "raman_active": true, "kinetic_energy": "Te 82%, La 17%"}, {"frequency_cm-1": 108, "symmetry": "E (⊥ c)", "relative_intensity": 1, "raman_active": true, "kinetic_energy": "Te 78%, La 22%"}, {"frequency_cm-1": 116, "symmetry": "B (∥ c)", "relative_intensity": 8, "raman_active": true, "kinetic_energy": "Te 77%, La 23%"}, {"frequency_cm-1": 117, "symmetry": "A", "relative_intensity": null, "raman_active": true, "kinetic_energy": "Te 89%"}, {"frequency_cm-1": 118, "symmetry": "B (∥ c)", "relative_intensity": 17, "raman_active": true, "kinetic_energy": "Te 65%, La 35%", "motion": "stretches La–Te"}, {"frequency_cm-1": 119, "symmetry": "E (⊥ c)", "relative_intensity": 60, "raman_active": true, "kinetic_energy": "La 57%, Te 42%", "motion": "stretches La–Te"}, {"frequency_cm-1": 119, "symmetry": "A", "relative_intensity": null, "raman_active": true, "kinetic_energy": "Te 67%, La 33%", "motion": "stretches La–Te"}, {"frequency_cm-1": 126, "symmetry": "A", "relative_intensity": null, "raman_active": true, "kinetic_energy": "Te 94%"}, {"frequency_cm-1": 128, "symmetry": "E (⊥ c)", "relative_intensity": 1, "raman_active": true, "kinetic_energy": "Te 73%, La 27%", "motion": "stretches La–Te"}, {"frequency_cm-1": 128, "symmetry": "B (∥ c)", "relative_intensity": 57, "raman_active": true, "kinetic_energy": "La 64%, Te 36%", "motion": "stretches La–Te"}, {"frequency_cm-1": 129, "symmetry": "B (∥ c)", "relative_intensity": 2, "raman_active": true, "kinetic_energy": "Te 84%, La 16%", "motion": "stretches La–Te"}, {"frequency_cm-1": 131, "symmetry": "A", "relative_intensity": null, "raman_active": true, "kinetic_energy": "La 59%, Te 41%", "motion": "stretches La–Te"}, {"frequency_cm-1": 133, "symmetry": "E (⊥ c)", "relative_intensity": 21, "raman_active": true, "kinetic_energy": "La 74%, Te 26%", "motion": "stretches La–Te"}]}, "ground_state": {"method": "r²SCAN+rVV10", "program": "dft", "energy_above_hull_meV_per_atom": 20, "magnetic_order": "none"}, "notes_on_the_results": {"notes": ["The Born charges, as means over directions and each element's atoms, are 4.19 for La, 2.66 for In and −2.95 for Te."]}, "run_times": {"this_property": ["r²SCAN+rVV10 finite-difference Γ-point phonons with their ground state (14 atoms, 4×4×4 k-mesh): 5.2 min on 16 vCPUs (Intel Xeon).", "r²SCAN DFPT permittivity and Born charges with their ground state (14 atoms, 4×4×4 k-mesh, further k-points of its own for the field's response): 90 s on 16 vCPUs (Intel Xeon).", "Together these used 1.8 vCPU-hours."]}}